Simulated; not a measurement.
{"material": "Pm-3m NiAl(110) on R-3m MgAl₂Se₄(0001)", "family": "metals on semiconductors and insulators", "design": {"substrate": "MgAl2Se4", "film": "NiAl", "fit": 1}, "method": "One abrupt interface between two stoichiometric slabs in vacuum, at 0 K, with the film strained to the substrate. Indices are on the axes of each space group's standard setting. Each crystal was relaxed beforehand in r²SCAN+rVV10 in VASP. The learned potential PET-MAD ranked its faces and endings, and with D3 chose the arrangement, and but for magnetic metals and some other magnets set the film's thinning and inner displacements and each slab's far face, which DFT holds as they are. r²SCAN+rVV10 in our DFT code (PAW, 480 eV, dipole correction) relaxed up to 6 Å on each side of the interface, and the same atoms of each slab alone, for up to three pairs of endings. The values are those of the pair with the highest work of separation less the cost of its two cuts, which is the potential's less what the bare slabs gain in DFT. Band edges are those of the unstrained bulk crystals in HSE06, plus any spin–orbit shift from r²SCAN in VASP, lined up by the atoms' potentials in each slab's middle, and followed to the interface along any field there.", "check_against_measurements": {"summary": "The barriers were compared with published measurements on 249 pairs, whatever face was measured and with a pair's two barriers related by its measured gap, and were 0.45 eV off for electrons and 0.53 for holes (root mean square), with the largest misses on wide gaps. Their differences between two substrates under one metal beat predicting none, though for electrons only narrowly without the gaps of over 5 eV, but those between two metals on one substrate didn't: they were 0.44 eV off against 0.38, though 70% of those measured at 0.2 eV or more had the right sign. The works were compared with those of 62 pairs, mostly from liquid drops on ceramics or glass and then raised by 28% (the median by which the solid metals' calculated surface energies exceed their liquids' measured surface tensions), and were 0.76 J/m² too high on average, most of all on nitrides, SiC and diamond, and their differences were worse than predicting none (1.04 against 0.54 J/m²). The dipole is unchecked. Where two metals' barriers were calculated to differ by 0.65 eV or more, the measured difference was typically a third of that, so a ranking of metals is the calculation's, and may not hold in real contacts. The 25 electron barriers that were calculated at 0.6 eV or less, with 1.5 eV or more for holes, were 0.5 eV too low on average. About a fifth of the library was added after this comparison: most of its magnets, ordered alloys and semimetals, every crystal of over 24 atoms, and those with Pr, Nd or a noble gas. Eleven electron barriers with those metals, seven of them Cr's, were then 0.77 eV off, or 0.43 without Cr on BN, which was 2.2 eV too low. Three more were stopped unfinished.", "properties": {"electron barrier": {"bar": "missed, with an error in a change of substrate of 0.63 eV, against a bar of 0.40 and 1.31 for predicting no change", "least_change_taken_as_resolved": "0.65 eV"}, "hole barrier": {"bar": "missed, with an error in a change of substrate of 0.80 eV, against a bar of 0.40 and 1.71 for predicting no change", "least_change_taken_as_resolved": "0.8 eV"}}, "failed": {"a barrier's change between two metals on one substrate": "an error of 0.44 eV, against a bar of 0.40 and 0.38 for predicting no change", "work of separation": "an error in a change of 1.04 J/m², against a bar of 0.45 and 0.54 for predicting no change"}}, "known_limit": "Against measurements of liquid metals on crystals with a gap, this method's works of separation did worse than predicting no change. They are those of ideal, clean faces, and can be many times the measured ones, above all on diamond, SiC and nitrides. Our DFT code often warns that a k-mesh, which is shifted off Γ, lacks the crystal's symmetry. For 107 bulk crystals with that warning, the HSE06 gaps were within 0.1 eV of VASP's. Its effect on the slabs is untested.", "warnings": ["Nothing tests how far the two crystals would react in time, or whether this interface could be grown. Other faces, endings or oxygen contents can give very different values."], "substrate": {"formula": "MgAl2Se4", "space_group": "R-3m", "lattice_lengths_A": [3.874, 3.874, 38.571], "face": "(0001)", "cells_in_the_ending": 1, "outer_planes_before_relaxing": "Se, Al at 1.1 Å", "on_the_relaxed_bare_face": "each element's outermost atom lies at a depth of 0.0 Å for Se, 1.1 Å for Al and 4.8 Å for Mg", "hse06_gap_eV": 1.96, "r2scan_rvv10_gap_without_spin_orbit_coupling_eV": 1.75, "spin_orbit_coupling_included": true, "bare_ionisation_energy_eV": 5.38, "bare_electron_affinity_eV": 3.42}, "film": {"formula": "NiAl", "space_group": "Pm-3m", "lattice_lengths_A": [2.857, 2.857, 2.857], "face": "(110)", "cells_in_the_ending": 1, "outer_planes_before_relaxing": "NiAl, NiAl at 2.0 Å", "on_the_relaxed_bare_face": "each element's outermost atom lies at a depth of 0.0 Å for Al and 0.2 Å for Ni", "note": "The lattice lengths are the unstrained crystal's, and the bare levels the strained film's.", "bare_work_function_eV": 4.9}, "fit": "7 cells of NiAl(110) on 6 of MgAl₂Se₄(0001), with [1-10] along [1-210], in 78.0 Å² and 168 atoms; the film is strained by +0.7% and −4.1% in the plane and +0.2% along its normal", "values": {"electron_barrier_eV": 1.08, "hole_barrier_eV": 0.88, "work_of_separation_J_per_m2": 0.27, "shortest_distance_across_A": 3.5, "interface_dipole_eV": 0.4}, "standard_errors": {}, "definitions": {"electron_barrier_eV": "The substrate's conduction edge less the Fermi level.", "hole_barrier_eV": "The Fermi level less the substrate's valence edge.", "work_of_separation_J_per_m2": "The energy to part the interface into two relaxed slabs, with the film still strained.", "shortest_distance_across_A": "The shortest distance between an atom of the substrate and one of the film.", "interface_dipole_eV": "How far joining raises the film's levels against the substrate's, from where a common vacuum level puts them."}, "search": ["the learned potential PET-MAD, with D3's dispersion, relaxed 32 placings, and has a work of separation of 0.22 J/m² for this one", "MgAl₂Se₄ ends, before relaxing and in one cell of its face, in Se, Al at 1.1 Å", "NiAl ends, before relaxing and in one cell of its face, in NiAl, NiAl at 2.0 Å"], "other_endings": [], "bonding": "shortest distance across 3.50 Å (Al–Se, the film's atom first); contacts within 1.17 times their covalent radii and 0.7 Å of both atoms' shortest: none", "structure": {"cell_A": [[3.874, 0.0, 0.0], [0.0, 20.131, 0.0], [0.0, 0.0, 50.4]], "symbols": "Se Al Se Mg Se Al Se Se Al Se Mg Se Al Se Se Al Se Mg Se Al Se Se Al Se Mg Se Al Se Se Al Se Mg Se Al Se Se Al Se Mg Se Al Se Se Al Se Mg Se Al Se Se Al Se Mg Se Al Se Se Al Se Mg Se Al Se Se Al Se Mg Se Al Se Se Al Se Mg Se Al Se Se Al Se Mg Se Al Se Ni Al Ni Al Ni Al Ni Al Ni Al Ni Al Ni Al Ni Al Ni Al Ni Al Ni Al Ni Al Ni Al Ni Al Ni Al Ni Al Ni Al Ni Al Ni Al Ni Al Ni Al Ni Al Ni Al Ni Al Ni Al Ni Al Ni Al Ni Al Ni Al Ni Al Ni Al Ni Al Ni Al Ni Al Ni Al Ni Al Ni Al Ni Al Ni Al Ni Al Ni Al Ni Al", "substrate_atoms": 84, "positions_from_the_learned_potential_A": [[1.94, 1.1, 7.1], [0.0, 2.22, 8.16], [0.0, 2.24, 10.44], [1.94, 1.12, 11.87], [1.94, 3.36, 13.31], [3.87, 0.0, 15.59], [1.94, 1.12, 16.64], [1.94, 3.36, 19.96], [1.94, 1.12, 21.01], [1.94, 1.12, 23.3], [0.0, 0.0, 24.73], [3.87, 2.23, 26.16], [3.87, 2.23, 28.44], [3.87, 20.13, 29.52], [0.0, 4.46, 7.1], [1.94, 5.58, 8.16], [1.94, 5.59, 10.44], [3.87, 4.47, 11.87], [3.87, 6.71, 13.31], [1.94, 3.36, 15.59], [0.0, 4.47, 16.64], [3.87, 6.71, 19.96], [3.87, 4.47, 21.01], [0.0, 4.47, 23.3], [1.94, 3.36, 24.73], [1.94, 5.59, 26.17], [1.94, 5.6, 28.45], [1.93, 3.35, 29.5], [1.94, 7.81, 7.1], [0.0, 8.93, 8.16], [0.0, 8.95, 10.44], [1.94, 7.83, 11.87], [1.94, 10.07, 13.31], [3.87, 6.71, 15.59], [1.94, 7.83, 16.64], [1.94, 10.07, 19.96], [1.94, 7.83, 21.01], [1.94, 7.83, 23.3], [0.0, 6.71, 24.73], [0.0, 8.94, 26.18], [3.87, 8.94, 28.47], [3.87, 6.71, 29.53], [0.0, 11.17, 7.1], [1.94, 12.29, 8.16], [1.94, 12.3, 10.44], [3.87, 11.18, 11.87], [3.87, 13.42, 13.31], [1.94, 10.07, 15.59], [0.0, 11.18, 16.64], [3.87, 13.42, 19.96], [3.87, 11.18, 21.01], [0.0, 11.18, 23.3], [1.94, 10.07, 24.73], [1.94, 12.3, 26.16], [1.93, 12.31, 28.45], [1.93, 10.07, 29.52], [1.94, 14.52, 7.1], [0.0, 15.64, 8.16], [0.0, 15.66, 10.44], [1.94, 14.54, 11.87], [1.94, 16.78, 13.31], [3.87, 13.42, 15.59], [1.94, 14.54, 16.64], [1.94, 16.78, 19.96], [1.94, 14.54, 21.01], [1.94, 14.54, 23.3], [0.0, 13.42, 24.73], [0.0, 15.66, 26.18], [3.87, 15.65, 28.47], [3.87, 13.41, 29.52], [0.0, 17.88, 7.1], [1.94, 19.0, 8.16], [1.94, 19.01, 10.44], [3.87, 17.89, 11.87], [3.87, 20.13, 13.31], [1.94, 16.78, 15.59], [0.0, 17.89, 16.64], [3.87, 20.13, 19.96], [3.87, 17.89, 21.01], [0.0, 17.89, 23.3], [1.94, 16.78, 24.73], [1.94, 19.01, 26.17], [1.93, 19.01, 28.45], [1.94, 16.77, 29.52], [1.94, 0.74, 43.12], [0.0, 2.18, 43.3], [0.01, 0.74, 41.15], [1.94, 2.18, 41.2], [1.94, 0.74, 39.18], [0.01, 2.18, 39.17], [0.01, 0.74, 37.16], [1.94, 2.17, 37.16], [1.94, 0.74, 35.18], [0.01, 2.17, 35.13], [0.0, 0.75, 33.2], [1.94, 2.18, 33.03], [1.94, 3.61, 43.12], [0.0, 5.05, 43.3], [0.01, 3.61, 41.15], [1.94, 5.05, 41.2], [1.94, 3.61, 39.18], [0.01, 5.05, 39.17], [0.01, 3.61, 37.16], [1.94, 5.05, 37.16], [1.94, 3.61, 35.19], [0.01, 5.06, 35.13], [0.0, 3.62, 33.22], [1.94, 5.05, 33.05], [1.94, 6.49, 43.12], [0.0, 7.93, 43.3], [0.01, 6.49, 41.15], [1.94, 7.93, 41.2], [1.94, 6.49, 39.18], [0.01, 7.93, 39.17], [0.01, 6.49, 37.16], [1.94, 7.93, 37.16], [1.94, 6.49, 35.19], [0.01, 7.92, 35.12], [0.0, 6.49, 33.19], [1.94, 7.93, 33.04], [1.94, 9.37, 43.12], [0.0, 10.8, 43.3], [0.01, 9.36, 41.15], [1.94, 10.8, 41.2], [1.94, 9.36, 39.18], [0.01, 10.8, 39.17], [0.01, 9.37, 37.15], [1.94, 10.81, 37.16], [1.94, 9.37, 35.18], [0.01, 10.8, 35.12], [0.0, 9.36, 33.21], [1.94, 10.8, 32.99], [1.94, 12.24, 43.12], [0.0, 13.68, 43.3], [0.01, 12.24, 41.15], [1.94, 13.68, 41.2], [1.94, 12.24, 39.18], [0.01, 13.68, 39.17], [0.01, 12.24, 37.15], [1.94, 13.68, 37.16], [1.94, 12.24, 35.17], [0.01, 13.68, 35.12], [0.0, 12.23, 33.2], [1.94, 13.68, 33.03], [1.94, 15.12, 43.12], [0.0, 16.56, 43.3], [0.01, 15.12, 41.15], [1.94, 16.55, 41.2], [1.94, 15.12, 39.18], [0.01, 16.55, 39.17], [0.01, 15.12, 37.15], [1.94, 16.55, 37.16], [1.94, 15.12, 35.17], [0.01, 16.55, 35.12], [0.0, 15.13, 33.2], [1.94, 16.56, 32.97], [1.94, 17.99, 43.12], [0.0, 19.43, 43.3], [0.01, 17.99, 41.15], [1.94, 19.43, 41.2], [1.94, 17.99, 39.18], [0.01, 19.43, 39.17], [0.01, 17.99, 37.16], [1.94, 19.43, 37.16], [1.94, 17.99, 35.18], [0.01, 19.43, 35.13], [0.0, 17.99, 33.21], [1.94, 19.43, 33.05]], "relaxed_positions_A": [[1.94, 1.1, 7.1], [0.0, 2.22, 8.16], [0.0, 2.24, 10.44], [1.94, 1.12, 11.87], [1.94, 3.36, 13.31], [3.87, 0.0, 15.59], [1.94, 1.12, 16.64], [1.94, 3.36, 19.96], [1.94, 1.12, 21.01], [1.94, 1.12, 23.3], [0.0, 0.0, 24.73], [3.87, 2.24, 26.16], [3.87, 2.24, 28.45], [3.87, 20.14, 29.51], [0.0, 4.46, 7.1], [1.94, 5.58, 8.16], [1.94, 5.59, 10.44], [3.87, 4.47, 11.87], [3.87, 6.71, 13.31], [1.94, 3.36, 15.59], [0.0, 4.47, 16.64], [3.87, 6.71, 19.96], [3.87, 4.47, 21.01], [0.0, 4.47, 23.3], [1.94, 3.36, 24.73], [1.94, 5.59, 26.16], [1.94, 5.6, 28.45], [1.94, 3.36, 29.5], [1.94, 7.81, 7.1], [0.0, 8.93, 8.16], [0.0, 8.95, 10.44], [1.94, 7.83, 11.87], [1.94, 10.07, 13.31], [3.87, 6.71, 15.59], [1.94, 7.83, 16.64], [1.94, 10.07, 19.96], [1.94, 7.83, 21.01], [1.94, 7.83, 23.3], [0.0, 6.71, 24.73], [-0.0, 8.95, 26.17], [3.87, 8.95, 28.45], [3.87, 6.71, 29.51], [0.0, 11.17, 7.1], [1.94, 12.29, 8.16], [1.94, 12.3, 10.44], [3.87, 11.18, 11.87], [3.87, 13.42, 13.31], [1.94, 10.07, 15.59], [0.0, 11.18, 16.64], [3.87, 13.42, 19.96], [3.87, 11.18, 21.01], [0.0, 11.18, 23.3], [1.94, 10.07, 24.73], [1.94, 12.3, 26.16], [1.94, 12.31, 28.44], [1.94, 10.07, 29.5], [1.94, 14.52, 7.1], [0.0, 15.64, 8.16], [0.0, 15.66, 10.44], [1.94, 14.54, 11.87], [1.94, 16.78, 13.31], [3.87, 13.42, 15.59], [1.94, 14.54, 16.64], [1.94, 16.78, 19.96], [1.94, 14.54, 21.01], [1.94, 14.54, 23.3], [0.0, 13.42, 24.73], [-0.0, 15.66, 26.17], [3.87, 15.65, 28.45], [3.87, 13.42, 29.5], [0.0, 17.88, 7.1], [1.94, 19.0, 8.16], [1.94, 19.01, 10.44], [3.87, 17.89, 11.87], [3.87, 20.13, 13.31], [1.94, 16.78, 15.59], [0.0, 17.89, 16.64], [3.87, 20.13, 19.96], [3.87, 17.89, 21.01], [0.0, 17.89, 23.3], [1.94, 16.78, 24.73], [1.94, 19.01, 26.16], [1.94, 19.02, 28.45], [1.94, 16.78, 29.5], [1.94, 0.74, 43.18], [0.0, 2.18, 43.36], [0.01, 0.74, 41.21], [1.94, 2.18, 41.26], [1.94, 0.74, 39.23], [0.01, 2.18, 39.23], [0.01, 0.74, 37.17], [1.94, 2.18, 37.2], [1.94, 0.74, 35.19], [0.01, 2.17, 35.16], [0.01, 0.74, 33.24], [1.94, 2.18, 33.02], [1.94, 3.61, 43.18], [0.0, 5.05, 43.36], [0.01, 3.61, 41.21], [1.94, 5.05, 41.26], [1.94, 3.61, 39.23], [0.01, 5.05, 39.23], [0.01, 3.61, 37.17], [1.94, 5.05, 37.2], [1.94, 3.61, 35.19], [0.01, 5.06, 35.15], [0.01, 3.61, 33.26], [1.94, 5.05, 33.04], [1.94, 6.49, 43.18], [0.0, 7.93, 43.36], [0.01, 6.49, 41.21], [1.94, 7.93, 41.26], [1.94, 6.49, 39.23], [0.01, 7.93, 39.23], [0.01, 6.49, 37.17], [1.94, 7.93, 37.2], [1.94, 6.49, 35.19], [0.01, 7.93, 35.15], [0.01, 6.49, 33.23], [1.94, 7.94, 33.04], [1.94, 9.37, 43.18], [0.0, 10.81, 43.36], [0.01, 9.37, 41.21], [1.94, 10.8, 41.26], [1.94, 9.37, 39.23], [0.01, 10.8, 39.23], [0.01, 9.37, 37.17], [1.94, 10.8, 37.2], [1.94, 9.37, 35.19], [0.01, 10.81, 35.16], [0.01, 9.37, 33.26], [1.94, 10.8, 33.01], [1.94, 12.24, 43.18], [0.0, 13.68, 43.36], [0.01, 12.24, 41.21], [1.94, 13.68, 41.26], [1.94, 12.24, 39.23], [0.01, 13.68, 39.23], [0.01, 12.24, 37.17], [1.94, 13.68, 37.2], [1.94, 12.24, 35.19], [0.01, 13.68, 35.16], [0.01, 12.24, 33.25], [1.94, 13.68, 33.05], [1.94, 15.12, 43.18], [0.0, 16.56, 43.36], [0.01, 15.12, 41.21], [1.94, 16.56, 41.26], [1.94, 15.12, 39.23], [0.01, 16.56, 39.23], [0.01, 15.12, 37.17], [1.94, 16.56, 37.2], [1.94, 15.12, 35.19], [0.01, 16.55, 35.16], [0.01, 15.13, 33.26], [1.94, 16.56, 32.99], [1.94, 17.99, 43.18], [0.0, 19.43, 43.36], [0.01, 17.99, 41.21], [1.94, 19.43, 41.26], [1.94, 17.99, 39.23], [0.01, 19.43, 39.23], [0.01, 17.99, 37.17], [1.94, 19.43, 37.2], [1.94, 17.99, 35.19], [0.01, 19.43, 35.15], [0.01, 17.98, 33.26], [1.94, 19.42, 33.05]], "largest_force_eV_per_A": 0.013}, "run_times": ["structure search with the learned potential PET-MAD and D3 (168 atoms): 269 s on 16 vCPUs (AMD EPYC).", "r²SCAN+rVV10 potentials and edges of a bulk crystal in our DFT code (7 atoms): 10 s on 16 vCPUs (AMD EPYC).", "HSE06 band edges of a bulk crystal in our DFT code (7 atoms): 10 s on 16 vCPUs (AMD EPYC).", "r²SCAN+rVV10 relaxation of a slab in our DFT code, 3 runs (84 to 168 atoms): 88 to 1,402 s each on 16 vCPUs (AMD EPYC, Intel Xeon).", "r²SCAN+rVV10 single point of a slab in our DFT code, 3 runs (84 to 168 atoms): 55 to 433 s each on 16 vCPUs (AMD EPYC)."]}